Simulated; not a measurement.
{"series": "Adsorption of compounds of Zr on fluorinated bixbyite Y₂O₃(111), with 3.1 bridging F per nm²", "what_changes": "the ligands", "about": "These values are gathered from the members' own records, and the series may have further members that aren't given here. A pair of members is compared in the methods that have both. The methods disagree on it if two put it in opposite orders, each by more than any stated margin, and it's otherwise too close to tell if one is within that margin. Signs are counted likewise. A percentage is null where the mean size is within the margin. Agreement between methods doesn't show that they're right.", "quantities": [{"quantity": "adsorption energy, in eV", "methods_and_checks": ["Plane-wave PAW DFT, with one adsorbate in a periodic slab's cell. A learned potential proposed the poses, r²SCAN+rVV10 relaxed the best, and the other functionals took its lowest structure, which they relaxed again on metals and left as it was elsewhere, so another form may be lower in them. Each value is for the lowest structure found in which the adsorbate stays whole, counted from the clean slab and the free adsorbate, and is negative for binding. A member that reacted in every start, or in effect in its lowest structure, is missing. Reactions weren't searched for and no barrier was calculated, so a member with no remark on a lower product may be only metastable too. Members can also differ in their cell, as each one's coverage shows, and unlike surfaces in their slab's thickness and in how fully they're ended."], "members": [{"member": "ZrCl4", "note": "0.5 per nm²; Zr bonded to the surface's O at 2.05 Å, with 1 Zr–Cl bond much stretched; the search also met a lower product of a reaction, at -3.70 eV in r²SCAN+rVV10; its class is unchecked against measurements; its own record has a doubt", "r²SCAN+rVV10": -3.25, "rev-vdW-DF2": -2.67, "RPBE-D3": -2.25, "HSE06-D3": -3.48, "ωB97M-V": -3.41}, {"member": "Zr(NMe2)4", "note": "0.5 per nm²; Zr bonded to the surface's O at 2.19 Å; its class is unchecked against measurements", "r²SCAN+rVV10": -2.73, "rev-vdW-DF2": -2.19, "RPBE-D3": -2.15, "HSE06-D3": -2.94, "ωB97M-V": -2.86}, {"member": "ZrCp(NMe2)3", "note": "0.5 per nm²; Zr bonded to the surface's O at 2.17 Å; its class is unchecked against measurements", "r²SCAN+rVV10": -2.14, "rev-vdW-DF2": -1.59, "RPBE-D3": -1.56, "HSE06-D3": -2.36, "ωB97M-V": -2.26}, {"member": "Zr(NEtMe)4", "note": "0.5 per nm²; Zr bonded to the surface's O at 2.17 Å; its class is unchecked against measurements", "r²SCAN+rVV10": -2.44, "rev-vdW-DF2": -1.88, "RPBE-D3": -1.86, "HSE06-D3": -2.7, "ωB97M-V": -2.61}], "agreement": {"margin": 0.05, "all methods": {"on_each_member's_sign": {"agree": 4, "disagree": 0}, "on_each_pair's_order": {"agree": 6, "disagree": 0}}, "rev-vdW-DF2 against r²SCAN+rVV10": {"on_each_member's_sign": {"agree": 4, "disagree": 0}, "on_each_pair's_order": {"agree": 6, "disagree": 0}, "mean_difference": 0.558, "mean_absolute_difference_as_percent_of_the_mean_size": 21.1, "mean_absolute_difference_in_changes_between_members_as_percent_of_their_mean_size": 3.6}, "RPBE-D3 against r²SCAN+rVV10": {"on_each_member's_sign": {"agree": 4, "disagree": 0}, "on_each_pair's_order": {"agree": 6, "disagree": 0}, "mean_difference": 0.685, "mean_absolute_difference_as_percent_of_the_mean_size": 25.9, "mean_absolute_difference_in_changes_between_members_as_percent_of_their_mean_size": 34.8}, "HSE06-D3 against r²SCAN+rVV10": {"on_each_member's_sign": {"agree": 4, "disagree": 0}, "on_each_pair's_order": {"agree": 6, "disagree": 0}, "mean_difference": -0.23, "mean_absolute_difference_as_percent_of_the_mean_size": 8.7, "mean_absolute_difference_in_changes_between_members_as_percent_of_their_mean_size": 4.4}, "ωB97M-V against r²SCAN+rVV10": {"on_each_member's_sign": {"agree": 4, "disagree": 0}, "on_each_pair's_order": {"agree": 6, "disagree": 0}, "mean_difference": -0.145, "mean_absolute_difference_as_percent_of_the_mean_size": 5.5, "mean_absolute_difference_in_changes_between_members_as_percent_of_their_mean_size": 5.0}}}]}